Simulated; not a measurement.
{"series": "Adsorption of Mo(CO)6 on NHx-ended nitrides, beyond DFT", "what_changes": "the nitride", "about": "These values are gathered from the members' own records, and the series may have further members that aren't given here. A pair of members is compared in the methods that have both. The methods disagree on it if two put it in opposite orders, each by more than any stated margin, and it's otherwise too close to tell if one is within that margin. Signs are counted likewise. A percentage is null where the mean size is within the margin. Agreement between methods doesn't show that they're right.", "quantities": [{"quantity": "adsorption energy, in eV", "methods_and_checks": ["Plane-wave PAW DFT, with one adsorbate in a periodic slab's cell. A learned potential proposed the poses, r²SCAN+rVV10 relaxed the best, and the other functionals took its lowest structure, which they relaxed again on metals and left as it was elsewhere, so another form may be lower in them. Each value is for the lowest structure found in which the adsorbate stays whole, counted from the clean slab and the free adsorbate, and is negative for binding. A member that reacted in every start, or in effect in its lowest structure, is missing. Reactions weren't searched for and no barrier was calculated, so a member with no remark on a lower product may be only metastable too. Members can also differ in their cell, as each one's coverage shows, and unlike surfaces in their slab's thickness and in how fully they're ended. The methods beyond DFT are single points on r²SCAN+rVV10's structures. The RPA takes the whole slab and PBEsol's orbitals, and rSE adds renormalised single excitations. A CCSD(T)-corrected value is RPA+rSE's on the slab, or failing that r²SCAN+rVV10's, plus CCSD(T)'s difference from it on a capped cluster."], "members": [{"member": "β-Si₃N₄(0001) with 6.0 NH₂ and 6.0 NH per nm²", "note": "0.7 per nm²; no bond to the surface; in r²SCAN+rVV10 its class is unchecked against measurements; in CCSD(T) its class is unchecked against measurements", "CCSD(T)-corrected": -0.4, "RPA+rSE": -0.42, "RPA": -0.33, "r²SCAN+rVV10": -0.43, "rev-vdW-DF2": -0.33, "RPBE-D3": -0.42, "HSE06-D3": -0.49, "ωB97M-V": -0.44}, {"member": "TiN(111), with a full layer of NH in the places of the next N", "note": "1.1 per nm²; no bond to the surface; in r²SCAN+rVV10 its class is unchecked against measurements; in RPA its class is unchecked against measurements", "RPA": -0.26, "r²SCAN+rVV10": -0.45, "rev-vdW-DF2": -0.37, "vdW-DF2": -0.42}], "agreement": {"margin": 0.05, "all methods": {"on_each_member's_sign": {"agree": 2, "disagree": 0}, "on_each_pair's_order": {"agree": 0, "disagree": 0, "too_close_to_tell": 1}}, "r²SCAN+rVV10 against RPA": {"on_each_member's_sign": {"agree": 2, "disagree": 0}, "on_each_pair's_order": {"agree": 0, "disagree": 0, "too_close_to_tell": 1}, "mean_difference": -0.145, "mean_absolute_difference_as_percent_of_the_mean_size": 49.2, "mean_absolute_difference_in_changes_between_members_as_percent_of_their_mean_size": 128.6}, "rev-vdW-DF2 against RPA": {"on_each_member's_sign": {"agree": 2, "disagree": 0}, "on_each_pair's_order": {"agree": 0, "disagree": 0, "too_close_to_tell": 1}, "mean_difference": -0.055, "mean_absolute_difference_as_percent_of_the_mean_size": 18.6, "mean_absolute_difference_in_changes_between_members_as_percent_of_their_mean_size": 157.1}}}]}